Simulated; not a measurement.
{"property": "wetting of a surface by a metal: the energies of its first pseudomorphic layers", "metal": "Cu", "substrate": "Ir(110)", "series": ["Whole layers on Ir(110), by the metal", "Whole layers of Cu, by the substrate"], "slab": "The slab was cut from the bulk crystal, and its lowest 3 atoms are held. Its cell has 11 atoms.", "method": "Plane-wave PAW DFT, with a dipole correction, a 18×13 k-mesh shifted off Γ and 0.15 eV of Gaussian smearing, from which the energies are extrapolated to none. r²SCAN+rVV10 (cutoff 570 eV) chose the structures. PBEsol (420 eV), rev-vdW-DF2 (420 eV) and RPBE (420 eV) relaxed those again wherever they give a value, with no wider search. Each of these has its own lattice constant. In the DFT code each final energy had a search for lower electronic states with collinear spins, which doesn't try every magnetic order. There is no spin–orbit, zero-point or thermal term, and no vibrations were calculated. The free atom is in each method's lowest state, which needn't be the real atom's.", "search": "Each layer has one atom in the face's smallest cell. It was relaxed from each deep hollow of the best stack so far. The stacks of two and three were also built whole on the clean slab, with each layer in either of its two deepest places, and relaxed. Each method then relaxed the best again from a shifted start with no symmetry, while the other places may be saddles. The buried layer began as the first, with its atom and the substrate's top one swapped. The face's smallest cell allows nothing with a longer period, such as a slightly denser or looser layer, a dislocation, a ripple, or an alloy or antiferromagnetic order within a layer, any of which could lie lower. The clean face is unreconstructed too, which favours wetting where the real one reconstructs.", "definitions": "A layer's energy is the best stack's with it less the best without it, for each atom, over the unstrained bulk metal. If the first is negative, a whole layer is lower than large islands on this bare surface, so the metal wets it in equilibrium. If it's positive, this pseudomorphic layer alone doesn't wet.", "known_errors": "This method missed our own mark against measurements. In r²SCAN+rVV10 the first layer's sign gave the observed growth in 29 of 35 pairs, and wrongly said 'wets' in 1 and 'does not wet' in 5, while guessing that metals alone are wetted gets 29. Most of the latter misses are cobalt's. Real growth needn't be in equilibrium, and no nitride or carbide was among those pairs. On twelve of their own faces, metals' layers, which should be zero, were within 0.04 eV of it (about 1% of their cohesive energies). The smallest cell can hold a layer that isn't stable. ", "layers'_energies_over_the_bulk_metal_eV": {"layer 1": {"r²SCAN+rVV10": -0.64, "PBEsol": -0.63, "rev-vdW-DF2": -0.62, "RPBE": -0.57}, "layer 2": {"r²SCAN+rVV10": -0.02, "PBEsol": 0.0, "rev-vdW-DF2": -0.05, "RPBE": -0.06}, "layer 3": {"r²SCAN+rVV10": 0.12, "PBEsol": 0.12, "rev-vdW-DF2": 0.09, "RPBE": 0.07}}, "agreement_on_the_sign": {"layer 1": "all 4 methods agree", "layer 2": "too close to tell, as a value is within 0.04 eV of zero", "layer 3": "all 4 methods agree"}, "first_layer's_change_of_the_surface_energy_J_per_m2": {"r²SCAN+rVV10": -0.98, "PBEsol": -0.97, "rev-vdW-DF2": -0.95, "RPBE": -0.86}, "first_layer's_binding_against_free_atoms_eV": {"r²SCAN+rVV10": 4.77, "PBEsol": 4.7, "rev-vdW-DF2": 4.22, "RPBE": 3.61}, "first_layer_buried_under_the_substrate's_top_layer_over_lying_on_it_eV": {"r²SCAN+rVV10": 1.0, "PBEsol": 1.06, "rev-vdW-DF2": 1.0, "RPBE": 0.94}, "free_atom's_unpaired_electrons": {"r²SCAN+rVV10": 1.0, "PBEsol": 1.0, "rev-vdW-DF2": 1.0, "RPBE": 1.0}, "bulk_metal_cohesive_energy_eV": {"r²SCAN+rVV10": 4.14, "PBEsol": 4.08, "rev-vdW-DF2": 3.6, "RPBE": 3.04}, "in_r²SCAN+rVV10": {"surface_cell_ang": [[2.711, 0.0], [0.0, 3.834]], "bulk_metal": "fcc, with a = 3.561 Å", "principal_strains_of_the_layers_percent": {"against its own fcc (110)": [7.7, 7.7]}, "clean_slab": {"work_function_eV": 4.93}, "with 1 layer": {"neighbours_beneath_from_the_first_layer_up": ["1 Ir at 2.54 Å and 4 Ir at 2.63 Å, and straight above Ir at a depth of 2.54 Å"], "bader_charges_from_the_first_layer_up_e": [0.23], "Hirshfeld_moments_from_the_first_layer_up_muB": [0.0], "top_layer's_d_band_centre_within_-10_to_8_eV_of_the_Fermi_level_eV": -2.24, "work_function_eV": 4.8, "atoms_ang": ["Ir 0.000 0.000 2.000", "Ir 1.356 1.917 3.356", "Ir 0.000 0.000 4.711", "Ir 1.356 1.917 6.075", "Ir 0.000 0.000 7.399", "Ir 1.356 1.917 8.775", "Ir 0.000 0.000 10.125", "Ir 1.356 1.917 11.474", "Ir 0.000 0.000 12.833", "Ir 1.356 1.917 14.166", "Ir 0.000 0.000 15.525", "Cu 1.356 1.917 16.704"]}, "with 2 layers": {"neighbours_beneath_from_the_first_layer_up": ["1 Ir at 2.66 Å and 4 Ir at 2.72 Å, and straight above Ir at a depth of 2.66 Å", "1 Ir at 2.43 Å, 2 Cu at 2.57 Å and 2 Cu at 2.58 Å, and straight above Ir at a depth of 2.43 Å"], "bader_charges_from_the_first_layer_up_e": [0.16, 0.05], "Hirshfeld_moments_from_the_first_layer_up_muB": [0.0, 0.0], "top_layer's_d_band_centre_within_-10_to_8_eV_of_the_Fermi_level_eV": -2.33, "work_function_eV": 4.11, "atoms_ang": ["Ir 0.000 0.000 2.000", "Ir 1.356 1.917 3.356", "Ir 0.000 0.000 4.711", "Ir 1.356 1.917 6.081", "Ir 0.001 0.000 7.389", "Ir 1.357 1.917 8.776", "Ir 0.002 0.000 10.127", "Ir 1.358 1.917 11.459", "Ir 0.002 0.000 12.844", "Ir 1.356 1.917 14.209", "Ir 0.000 0.000 15.499", "Cu 1.354 1.917 16.868", "Cu 2.708 3.834 17.925"]}, "with 3 layers": {"neighbours_beneath_from_the_first_layer_up": ["1 Ir at 2.59 Å and 4 Ir at 2.67 Å, and straight above Ir at a depth of 2.59 Å", "1 Ir at 2.58 Å, 2 Cu at 2.68 Å and 2 Cu at 2.69 Å, and straight above Ir at a depth of 2.58 Å", "1 Cu at 2.33 Å and 4 Cu at 2.56 Å, and straight above Cu at a depth of 2.33 Å"], "bader_charges_from_the_first_layer_up_e": [0.21, 0.05, -0.02], "Hirshfeld_moments_from_the_first_layer_up_muB": [0.0, 0.0, 0.0], "top_layer's_d_band_centre_within_-10_to_8_eV_of_the_Fermi_level_eV": -2.18, "work_function_eV": 4.58, "atoms_ang": ["Ir 0.000 0.000 2.000", "Ir 1.356 1.917 3.356", "Ir 0.000 0.000 4.711", "Ir 1.359 1.917 6.072", "Ir 0.006 0.000 7.397", "Ir 1.364 1.917 8.767", "Ir 0.011 0.000 10.119", "Ir 1.368 1.917 11.465", "Ir 0.014 0.000 12.822", "Ir 1.371 1.917 14.186", "Ir 0.015 0.000 15.508", "Cu 1.371 1.917 16.779", "Cu 2.740 3.834 18.085", "Cu 4.100 5.751 19.111"]}, "with the buried layer": {"top_atoms_ang": ["Ir 0.000 0.000 12.852", "Ir 1.356 1.917 14.172", "Cu 0.000 0.000 15.558", "Ir 1.356 1.917 16.632"]}}, "run_times": ["r²SCAN+rVV10 relaxation of a bulk metal in the DFT code, 2 runs (1 atoms): 10 to 12 s each on 8 vCPUs (AMD EPYC).", "r²SCAN+rVV10 relaxation of a clean slab (11 atoms): 221 s on 16 vCPUs (AMD EPYC).", "r²SCAN+rVV10 relaxation of whole layers, with the search for lower states, in the DFT code, 16 runs (12 to 14 atoms): 336 to 1,102 s each on 8 vCPUs (AMD EPYC, AMD EPYC 9755).", "r²SCAN+rVV10 relaxation of whole layers from a shifted start, with no symmetry, in the DFT code, 6 runs (12 to 14 atoms): 80 to 294 s each on 8 vCPUs (AMD EPYC, Intel Xeon).", "PBEsol relaxation of a bulk metal in the DFT code, 2 runs (1 atoms): 7 to 8 s each on 8 vCPUs (AMD EPYC).", "PBEsol relaxation of a clean slab (11 atoms): 13 s on 16 vCPUs (AMD EPYC).", "PBEsol relaxation of whole layers, with the search for lower states, in the DFT code, 4 runs (12 to 14 atoms): 93 to 151 s each on 8 vCPUs (AMD EPYC).", "PBEsol relaxation of whole layers from a shifted start, with no symmetry, in the DFT code, 4 runs (12 to 14 atoms): 46 to 66 s each on 8 vCPUs (AMD EPYC).", "rev-vdW-DF2 relaxation of a bulk metal in the DFT code, 2 runs (1 atoms): 7 to 8 s each on 8 vCPUs (AMD EPYC).", "rev-vdW-DF2 relaxation of a clean slab (11 atoms): 15 s on 16 vCPUs (AMD EPYC).", "rev-vdW-DF2 relaxation of whole layers, with the search for lower states, in the DFT code, 4 runs (12 to 14 atoms): 93 to 153 s each on 8 vCPUs (AMD EPYC).", "rev-vdW-DF2 relaxation of whole layers from a shifted start, with no symmetry, in the DFT code, 4 runs (12 to 14 atoms): 55 to 88 s each on 8 vCPUs (AMD EPYC).", "RPBE relaxation of a bulk metal in the DFT code, 2 runs (1 atoms): 6 to 9 s each on 8 vCPUs (AMD EPYC).", "RPBE relaxation of a clean slab (11 atoms): 15 s on 16 vCPUs (AMD EPYC).", "RPBE relaxation of whole layers, with the search for lower states, in the DFT code, 4 runs (12 to 14 atoms): 94 to 116 s each on 8 vCPUs (AMD EPYC).", "RPBE relaxation of whole layers from a shifted start, with no symmetry, in the DFT code, 4 runs (12 to 14 atoms): 58 to 71 s each on 8 vCPUs (AMD EPYC).", "r²SCAN+rVV10 single point of a clean slab, with the search for lower states, in the DFT code (11 atoms): 200 s on 16 vCPUs (AMD EPYC).", "r²SCAN+rVV10 states of a free atom in the DFT code (1 atoms): 40 s on 8 vCPUs (AMD EPYC).", "PBEsol single point of a clean slab, with the search for lower states, in the DFT code (11 atoms): 48 s on 16 vCPUs (AMD EPYC).", "PBEsol states of a free atom in the DFT code (1 atoms): 11 s on 8 vCPUs (AMD EPYC).", "rev-vdW-DF2 single point of a clean slab, with the search for lower states, in the DFT code (11 atoms): 61 s on 16 vCPUs (AMD EPYC).", "rev-vdW-DF2 states of a free atom in the DFT code (1 atoms): 23 s on 8 vCPUs (AMD EPYC).", "RPBE single point of a clean slab, with the search for lower states, in the DFT code (11 atoms): 53 s on 16 vCPUs (AMD EPYC).", "RPBE states of a free atom in the DFT code (1 atoms): 11 s on 8 vCPUs (AMD EPYC)."]}